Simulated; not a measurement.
{"material": "F-43m AlAs(110) on I4/mmm Ba₃In₂O₆(001)", "family": "junctions of semiconductors and insulators", "design": {"substrate": "Ba3In2O6", "film": "AlAs", "fit": 1}, "method": "One abrupt interface between two stoichiometric slabs in vacuum, at 0 K, with the film strained to the substrate. Indices are on the axes of each space group's standard setting. Each crystal was relaxed beforehand in r²SCAN+rVV10 in VASP. The learned potential PET-MAD ranked its faces and endings, and with D3 chose the arrangement, and but for magnetic metals and some other magnets set the film's thinning and inner displacements and each slab's far face, which DFT holds as they are. r²SCAN+rVV10 in our DFT code (PAW, 480 eV, dipole correction) relaxed up to 6 Å on each side of the interface, and the same atoms of each slab alone, for up to three pairs of endings. The values are those of the pair with the highest work of separation less the cost of its two cuts, which is the potential's less what the bare slabs gain in DFT. Band edges are those of the unstrained bulk crystals in HSE06, plus any spin–orbit shift from r²SCAN in VASP, lined up by the atoms' potentials in each slab's middle, and followed to the interface along any field there.", "check_against_measurements": {"summary": "The valence offsets were compared with published measurements on 103 pairs, whatever face was measured, and the conduction offsets on 40, many of them derived from measured gaps. They were 0.91 and 0.93 eV off (root mean square). Half of the valence offsets were within 0.38 eV, but 19 missed by over 1 eV, and the worst by 3.9 eV. Sorted afterwards, those with a face that is said to be made neutral by a partly filled plane, or with a warning of a field, did no better than predicting no change, and those with a gap of over 6 eV were about 1.2 eV off. The work and the dipole are unchecked. About a fifth of the library was added after this comparison: most of its magnets, ordered alloys and semimetals, every crystal of over 24 atoms, and those with Pr, Nd or a noble gas.", "properties": {"valence offset": {"bar": "missed, with a mean error in a change of 0.92 eV, against a bar of 0.35 and 1.76 for predicting no change", "least_change_taken_as_resolved": "0.95 eV"}, "conduction offset": {"bar": "missed, with a mean error in a change of 0.70 eV, against a bar of 0.35 and 1.42 for predicting no change", "least_change_taken_as_resolved": "0.95 eV"}}}, "known_limit": "Our DFT code often warns that a k-mesh, which is shifted off Γ, lacks the crystal's symmetry. For 107 bulk crystals with that warning, the HSE06 gaps were within 0.1 eV of VASP's. Its effect on the slabs is untested.", "warnings": ["Nothing tests how far the two crystals would react in time, or whether this interface could be grown. Other faces, endings or oxygen contents can give very different values."], "caution": "Some of these results are doubtful; see the notes after them.", "substrate": {"formula": "Ba3In2O6", "space_group": "I4/mmm", "lattice_lengths_A": [4.193, 4.193, 21.545], "face": "(001)", "cells_in_the_ending": 1, "outer_planes_before_relaxing": "O, Ba at 0.3 Å, In at 2.1 Å, O₂ at 2.5 Å", "on_the_relaxed_bare_face": "each element's outermost atom lies at a depth of 0.0 Å for O, 0.3 Å for Ba and 2.0 Å for In", "hse06_gap_eV": 2.12, "r2scan_rvv10_gap_without_spin_orbit_coupling_eV": 1.33, "spin_orbit_coupling_included": true, "bare_ionisation_energy_eV": 5.0, "bare_electron_affinity_eV": 2.89}, "film": {"formula": "AlAs", "space_group": "F-43m", "lattice_lengths_A": [5.667, 5.667, 5.667], "face": "(110)", "cells_in_the_ending": 1, "outer_planes_before_relaxing": "AlAs, AlAs at 2.0 Å", "on_the_relaxed_bare_face": "each element's outermost atom lies at a depth of 0.0 Å for As and 0.7 Å for Al", "note": "The lattice lengths are the unstrained crystal's, and the bare levels the strained film's.", "hse06_gap_eV": 1.98, "r2scan_rvv10_gap_without_spin_orbit_coupling_eV": 1.76, "spin_orbit_coupling_included": true, "bare_ionisation_energy_eV": 5.84, "bare_electron_affinity_eV": 3.86}, "fit": "3 cells of AlAs(110) on 4 of Ba₃In₂O₆(001), with [001] along [1-10], in 70.3 Å² and 186 atoms; the film is strained by +4.6% and −1.4% in the plane and −1.3% along its normal", "values": {"valence_offset_eV": 1.42, "conduction_offset_eV": 1.28, "work_of_separation_J_per_m2": 0.79, "shortest_distance_across_A": 1.81, "interface_dipole_eV": 2.26, "alignment": "staggered (type II), with the lower conduction edge in Ba₃In₂O₆ and the higher valence edge in AlAs"}, "standard_errors": {}, "definitions": {"valence_offset_eV": "The film's valence edge less the substrate's.", "conduction_offset_eV": "The film's conduction edge less the substrate's.", "work_of_separation_J_per_m2": "The energy to part the interface into two relaxed slabs, with the film still strained.", "shortest_distance_across_A": "The shortest distance between an atom of the substrate and one of the film.", "interface_dipole_eV": "How far joining raises the film's levels against the substrate's, from where a common vacuum level puts them."}, "search": ["the learned potential PET-MAD, with D3's dispersion, relaxed 32 placings, and has a work of separation of 0.87 J/m² for this one", "Ba₃In₂O₆ ends, before relaxing and in one cell of its face, in O, Ba at 0.3 Å, In at 2.1 Å, O₂ at 2.5 Å", "AlAs ends, before relaxing and in one cell of its face, in AlAs, AlAs at 2.0 Å"], "other_endings": [], "bonding": "shortest distance across 1.81 Å (Al–O, the film's atom first); contacts within 1.17 times their covalent radii and 0.7 Å of both atoms' shortest: Al–O 2.8 per nm² at 1.81–1.82 Å, As–Ba 7.1 per nm² at 3.15–3.45 Å, Al–Ba 1.4 per nm² at 3.40 Å", "structure": {"cell_A": [[4.193, 4.193, 0.0], [-8.385, 8.385, 0.0], [0.0, 0.0, 61.44]], "symbols": "O Ba In O O Ba O O In Ba O O Ba In O O Ba O O In Ba O O Ba In O O Ba O O In Ba O O Ba In O O Ba O O In Ba O O Ba In O O Ba O O In Ba O O Ba In O O Ba O O In Ba O O Ba In O O Ba O O In Ba O O Ba In O O Ba O O In Ba O O Ba In O O Ba O O In Ba O O Ba In O O Ba O O In Ba O O Ba In O O Ba O O In Ba O O Ba In O O Ba O O In Ba O Al As Al As Al As Al As Al As Al As Al As Al As Al As Al As Al As Al As Al As Al As Al As Al As Al As Al As Al As Al As Al As Al As Al As Al As Al As Al As Al As", "substrate_atoms": 132, "positions_from_the_learned_potential_A": [[-2.1, 6.29, 6.58], [0.0, 8.38, 6.91], [-2.1, 6.29, 8.64], [-2.1, 4.19, 9.04], [-4.19, 6.29, 9.04], [-0.0, 8.38, 10.85], [-2.1, 4.19, 12.67], [-4.19, 6.29, 12.67], [-2.1, 6.29, 13.06], [-4.19, 4.19, 14.8], [-2.1, 6.29, 15.14], [-4.19, 4.19, 17.35], [-2.1, 6.29, 17.69], [-0.0, 8.39, 19.43], [-4.19, 6.29, 19.83], [-2.1, 4.19, 19.83], [-2.1, 6.29, 21.63], [-4.19, 6.29, 23.44], [-2.1, 4.19, 23.44], [-4.19, 4.19, 23.83], [-2.1, 6.29, 25.58], [-0.0, 8.39, 25.91], [-2.1, 6.29, 28.12], [-4.19, 4.19, 28.46], [-2.1, 6.29, 30.21], [-2.1, 4.19, 30.6], [-4.19, 6.29, 30.6], [-4.19, 4.2, 32.31], [-2.09, 4.17, 34.07], [-4.22, 6.31, 34.1], [-2.07, 6.27, 34.44], [-4.1, 4.24, 36.02], [-2.29, 6.12, 36.45], [-6.29, 6.29, 6.58], [-4.19, 8.38, 6.91], [-6.29, 6.29, 8.64], [-2.1, 8.39, 9.04], [-4.19, 10.48, 9.04], [-4.19, 8.38, 10.85], [-2.1, 8.39, 12.67], [-4.19, 10.48, 12.67], [-6.29, 6.29, 13.06], [-4.19, 8.39, 14.8], [-2.1, 10.48, 15.14], [-4.19, 8.39, 17.35], [-2.1, 10.48, 17.69], [-4.19, 8.39, 19.43], [-4.19, 10.48, 19.83], [-2.1, 8.39, 19.83], [-2.1, 10.48, 21.63], [-4.19, 10.48, 23.44], [-2.1, 8.39, 23.44], [-4.19, 8.39, 23.83], [-2.1, 10.48, 25.58], [-4.19, 8.39, 25.91], [-6.29, 6.29, 28.12], [-4.19, 8.39, 28.46], [-2.1, 10.48, 30.21], [-2.1, 8.39, 30.6], [-4.19, 10.48, 30.6], [-4.22, 8.4, 32.41], [-2.1, 8.42, 34.25], [-4.2, 10.43, 34.63], [-6.27, 6.3, 34.68], [-3.93, 8.14, 36.46], [-5.7, 6.22, 36.93], [2.09, 2.1, 6.58], [-4.19, 12.58, 6.91], [2.1, 2.1, 8.64], [-6.29, 8.39, 9.04], [-0.0, 2.1, 9.04], [-4.19, 12.58, 10.85], [-6.29, 8.39, 12.67], [0.0, 2.1, 12.67], [2.1, 2.1, 13.06], [0.0, 0.0, 14.8], [2.1, 2.1, 15.14], [-8.39, 8.39, 17.35], [2.1, 2.1, 17.69], [4.19, 4.19, 19.43], [0.0, 2.1, 19.83], [-6.29, 8.39, 19.83], [2.1, 2.1, 21.63], [0.0, 2.1, 23.44], [-6.29, 8.39, 23.44], [-8.39, 8.39, 23.83], [2.1, 2.1, 25.58], [4.19, 4.19, 25.91], [2.1, 2.1, 28.12], [0.0, 0.0, 28.46], [2.1, 2.1, 30.21], [-6.29, 8.39, 30.6], [0.0, 2.1, 30.6], [-4.2, 12.57, 32.4], [-6.33, 8.35, 34.27], [-0.04, 2.08, 34.04], [2.02, 2.05, 34.78], [4.11, 4.19, 36.43], [1.33, 1.99, 36.68], [-2.1, 2.1, 6.58], [0.0, 4.19, 6.91], [-2.1, 2.1, 8.64], [2.1, 4.19, 9.04], [-0.0, 6.29, 9.04], [-0.0, 4.19, 10.85], [2.1, 4.19, 12.67], [0.0, 6.29, 12.67], [-2.1, 2.1, 13.06], [0.0, 4.19, 14.8], [2.1, 6.29, 15.14], [0.0, 4.19, 17.35], [2.1, 6.29, 17.69], [-0.0, 4.19, 19.43], [0.0, 6.29, 19.83], [2.1, 4.19, 19.83], [2.1, 6.29, 21.63], [0.0, 6.29, 23.44], [2.1, 4.19, 23.44], [0.0, 4.19, 23.83], [2.1, 6.29, 25.58], [-0.0, 4.19, 25.91], [-2.1, 2.1, 28.12], [0.0, 4.19, 28.46], [2.1, 6.29, 30.21], [2.1, 4.19, 30.6], [0.0, 6.29, 30.6], [0.03, 4.18, 32.38], [2.1, 4.21, 34.53], [0.06, 6.29, 34.22], [-2.05, 2.12, 34.6], [-0.09, 4.27, 36.47], [-2.16, 2.64, 36.91], [3.99, 3.99, 54.18], [1.75, 4.55, 54.86], [0.81, 3.6, 52.79], [-7.23, 9.54, 52.69], [0.09, 0.1, 50.71], [1.83, 4.63, 50.74], [0.8, 3.6, 48.75], [1.15, 1.15, 48.75], [0.1, 0.1, 46.78], [1.85, 4.65, 46.78], [0.8, 3.6, 44.8], [1.15, 1.15, 44.8], [-8.32, 8.45, 42.93], [1.83, 4.68, 42.88], [0.72, 3.62, 40.96], [-7.17, 9.59, 41.08], [-4.38, 12.37, 39.82], [1.85, 4.5, 39.04], [1.19, 6.79, 54.18], [-1.05, 7.34, 54.86], [-1.98, 6.4, 52.79], [-1.64, 3.95, 52.69], [-2.7, 2.89, 50.71], [-0.96, 7.42, 50.74], [-2.0, 6.39, 48.75], [-1.65, 3.95, 48.75], [-2.7, 2.9, 46.78], [-0.95, 7.44, 46.78], [-2.0, 6.39, 44.8], [-1.65, 3.95, 44.8], [-2.7, 2.95, 42.74], [-0.97, 7.42, 42.78], [-1.97, 6.41, 40.71], [-1.68, 3.94, 40.66], [1.54, 6.84, 38.64], [-0.85, 7.53, 38.89], [-1.6, 9.58, 54.18], [-3.84, 10.14, 54.86], [-4.78, 9.19, 52.79], [-4.43, 6.75, 52.69], [-5.5, 5.69, 50.71], [-3.76, 10.22, 50.74], [-4.79, 9.19, 48.75], [-4.44, 6.74, 48.75], [-5.49, 5.69, 46.78], [-3.74, 10.24, 46.78], [-4.79, 9.19, 44.8], [-4.44, 6.74, 44.8], [-5.43, 5.69, 42.74], [-3.7, 10.22, 42.87], [-4.76, 9.11, 40.93], [-4.44, 6.71, 40.66], [-1.55, 9.92, 38.66], [-3.93, 10.22, 38.97]], "relaxed_positions_A": [[-2.1, 6.29, 6.58], [0.0, 8.38, 6.91], [-2.1, 6.29, 8.64], [-2.1, 4.19, 9.04], [-4.19, 6.29, 9.04], [-0.0, 8.38, 10.85], [-2.1, 4.19, 12.67], [-4.19, 6.29, 12.67], [-2.1, 6.29, 13.06], [-4.19, 4.19, 14.8], [-2.1, 6.29, 15.14], [-4.19, 4.19, 17.35], [-2.1, 6.29, 17.69], [0.0, 8.39, 19.43], [-4.19, 6.29, 19.83], [-2.1, 4.19, 19.83], [-2.1, 6.29, 21.63], [-4.19, 6.29, 23.44], [-2.1, 4.19, 23.44], [-4.19, 4.19, 23.83], [-2.1, 6.29, 25.58], [0.0, 8.39, 25.91], [-2.1, 6.29, 28.12], [-4.19, 4.19, 28.46], [-2.1, 6.29, 30.21], [-2.1, 4.19, 30.6], [-4.19, 6.29, 30.6], [-4.19, 4.2, 32.32], [-2.09, 4.17, 34.06], [-4.22, 6.31, 34.08], [-2.07, 6.27, 34.43], [-4.1, 4.24, 36.03], [-2.29, 6.11, 36.44], [-6.29, 6.29, 6.58], [-4.19, 8.38, 6.91], [-6.29, 6.29, 8.64], [-2.1, 8.39, 9.04], [-4.19, 10.48, 9.04], [-4.19, 8.38, 10.85], [-2.1, 8.39, 12.67], [-4.19, 10.48, 12.67], [-6.29, 6.29, 13.06], [-4.19, 8.39, 14.8], [-2.1, 10.48, 15.14], [-4.19, 8.39, 17.35], [-2.1, 10.48, 17.69], [-4.19, 8.39, 19.43], [-4.19, 10.48, 19.83], [-2.1, 8.39, 19.83], [-2.1, 10.48, 21.63], [-4.19, 10.48, 23.44], [-2.1, 8.39, 23.44], [-4.19, 8.39, 23.83], [-2.1, 10.48, 25.58], [-4.19, 8.39, 25.91], [-6.29, 6.29, 28.12], [-4.19, 8.39, 28.46], [-2.1, 10.48, 30.21], [-2.1, 8.39, 30.6], [-4.19, 10.48, 30.6], [-4.22, 8.41, 32.43], [-2.1, 8.42, 34.23], [-4.2, 10.43, 34.61], [-6.27, 6.31, 34.68], [-3.94, 8.15, 36.45], [-5.72, 6.22, 36.92], [2.09, 2.1, 6.58], [-4.19, 12.58, 6.91], [2.1, 2.1, 8.64], [-6.29, 8.39, 9.04], [-0.0, 2.1, 9.04], [-4.19, 12.58, 10.85], [-6.29, 8.39, 12.67], [0.0, 2.1, 12.67], [2.1, 2.1, 13.06], [0.0, 0.0, 14.8], [2.1, 2.1, 15.14], [-8.39, 8.39, 17.35], [2.1, 2.1, 17.69], [4.19, 4.19, 19.43], [0.0, 2.1, 19.83], [-6.29, 8.39, 19.83], [2.1, 2.1, 21.63], [0.0, 2.1, 23.44], [-6.29, 8.39, 23.44], [-8.39, 8.39, 23.83], [2.1, 2.1, 25.58], [4.19, 4.19, 25.91], [2.1, 2.1, 28.12], [0.0, 0.0, 28.46], [2.1, 2.1, 30.21], [-6.29, 8.39, 30.6], [0.0, 2.1, 30.6], [-4.2, 12.57, 32.42], [-6.32, 8.35, 34.25], [-0.04, 2.08, 34.04], [2.02, 2.05, 34.78], [4.12, 4.19, 36.44], [1.35, 1.98, 36.67], [-2.1, 2.1, 6.58], [0.0, 4.19, 6.91], [-2.1, 2.1, 8.64], [2.1, 4.19, 9.04], [-0.0, 6.29, 9.04], [-0.0, 4.19, 10.85], [2.1, 4.19, 12.67], [0.0, 6.29, 12.67], [-2.1, 2.1, 13.06], [0.0, 4.19, 14.8], [2.1, 6.29, 15.14], [0.0, 4.19, 17.35], [2.1, 6.29, 17.69], [0.0, 4.19, 19.43], [0.0, 6.29, 19.83], [2.1, 4.19, 19.83], [2.1, 6.29, 21.63], [0.0, 6.29, 23.44], [2.1, 4.19, 23.44], [0.0, 4.19, 23.83], [2.1, 6.29, 25.58], [0.0, 4.19, 25.91], [-2.1, 2.1, 28.12], [0.0, 4.19, 28.46], [2.1, 6.29, 30.21], [2.1, 4.19, 30.6], [0.0, 6.29, 30.6], [0.03, 4.18, 32.39], [2.11, 4.21, 34.5], [0.06, 6.29, 34.2], [-2.05, 2.12, 34.61], [-0.08, 4.26, 36.46], [-2.16, 2.62, 36.9], [3.98, 3.99, 54.18], [1.74, 4.54, 54.85], [0.81, 3.6, 52.79], [-7.23, 9.54, 52.69], [0.09, 0.09, 50.71], [1.83, 4.62, 50.74], [0.79, 3.59, 48.75], [1.14, 1.15, 48.75], [0.09, 0.1, 46.77], [1.84, 4.64, 46.77], [0.79, 3.59, 44.8], [1.14, 1.15, 44.8], [-8.32, 8.45, 42.93], [1.83, 4.68, 42.87], [0.72, 3.63, 40.95], [-7.17, 9.6, 41.06], [-4.38, 12.37, 39.83], [1.86, 4.47, 39.01], [1.18, 6.79, 54.18], [-1.05, 7.34, 54.85], [-1.99, 6.39, 52.79], [-1.64, 3.95, 52.69], [-2.71, 2.89, 50.71], [-0.97, 7.42, 50.74], [-2.0, 6.39, 48.75], [-1.65, 3.94, 48.75], [-2.7, 2.89, 46.77], [-0.95, 7.44, 46.77], [-2.0, 6.39, 44.8], [-1.65, 3.94, 44.8], [-2.71, 2.94, 42.74], [-0.98, 7.41, 42.78], [-1.98, 6.41, 40.72], [-1.68, 3.94, 40.65], [1.55, 6.82, 38.64], [-0.85, 7.54, 38.9], [-1.61, 9.58, 54.18], [-3.85, 10.13, 54.85], [-4.79, 9.19, 52.79], [-4.44, 6.74, 52.69], [-5.5, 5.68, 50.71], [-3.76, 10.21, 50.74], [-4.8, 9.18, 48.75], [-4.45, 6.74, 48.75], [-5.5, 5.69, 46.77], [-3.75, 10.23, 46.77], [-4.8, 9.18, 44.8], [-4.45, 6.74, 44.8], [-5.44, 5.69, 42.74], [-3.71, 10.21, 42.86], [-4.76, 9.11, 40.93], [-4.45, 6.71, 40.65], [-1.58, 9.92, 38.66], [-3.95, 10.23, 38.94]], "largest_force_eV_per_A": 0.06}, "notes_on_the_results": {"warnings": ["The joined cell has next to no gap in r²SCAN, so the offsets depend on how the states there are filled."]}, "run_times": ["structure search with the learned potential PET-MAD and D3 (186 atoms): 344 s on 16 vCPUs (AMD EPYC).", "r²SCAN+rVV10 potentials and edges of a bulk crystal in our DFT code, 2 runs (2 to 11 atoms): 4 to 12 s each on 16 vCPUs (AMD EPYC).", "HSE06 band edges of a bulk crystal in our DFT code, 2 runs (2 to 11 atoms): 6 to 8 s each on 16 vCPUs (AMD EPYC).", "r²SCAN+rVV10 relaxation of a slab in our DFT code, 3 runs (54 to 186 atoms): 111 to 738 s each on 16 vCPUs (AMD EPYC, Intel Xeon).", "r²SCAN+rVV10 single point of a slab in our DFT code, 3 runs (54 to 186 atoms): 20 to 691 s each on 16 vCPUs (AMD EPYC, Intel Xeon)."]}